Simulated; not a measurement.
{"formula": "Ca2Ni4InSi3", "space_group": "P-4m2", "property": "plasma frequency and Fermi velocity", "method": {"name": "r²SCAN", "program": "The DFT code and BoltzTraP2 26.3.1", "known_error": "In our tests on 28 metals, its plasma frequencies missed the measured ones by 13% in the median and were mostly too high, most of all in the magnets Fe and FeSn, at 1.7 and 2.6 times the measured."}, "notes": ["BoltzTraP2 interpolated the bands from 840 irreducible k-points. The sums over the Fermi surface are at 300 K, without spin–orbit coupling. The plasma frequency is Drude's, unscreened. All electrons are taken to have one mean free path λ, which isn't calculated. Correlations that make electrons heavier are left out."], "structure": {"cell": {"a": 4.077, "c": 9.671}, "sites": [["Ca", "2g", 0, 0.5, 0.2386], ["Ni", "1a", 0, 0, 0], ["Ni", "1b", 0.5, 0.5, 0], ["Ni", "2g", 0, 0.5, 0.6499], ["In", "1c", 0.5, 0.5, 0.5], ["Si", "1d", 0, 0, 0.5], ["Si", "2g", 0, 0.5, 0.8855]], "relaxed_in": "r²SCAN", "starting_structure": "a guess, made by putting other elements into a known structure and scaling its cell"}, "values": {"plasma_frequency_eV": 4.57, "rms_fermi_velocity_1e5_m_per_s": 4.66, "resistivity_times_mean_free_path_1e-16_ohm_m2": 11.5, "lowest_plasma_frequency_eV": 3.95, "highest_plasma_frequency_eV": 4.86, "resistivity_times_mean_free_path_along_best_axis_1e-16_ohm_m2": 9.75, "resistivity_times_mean_free_path_along_worst_axis_1e-16_ohm_m2": 17.7}, "ground_state": {"method": "r²SCAN", "program": "dft", "energy_above_hull_meV_per_atom": 108, "magnetic_order": "none"}, "notes_on_the_results": {"notes": ["The plasma frequency is 4.86 eV in the ab plane and 3.95 along c, with a root mean square of 4.57. On their own k-mesh, these sums have 0.59 states per eV and atom at the Fermi level.", "The resistivity times λ is 9.75 × 10⁻¹⁶ Ω m² in the ab plane and 17.7 along c, with a harmonic mean of 11.5."]}, "run_times": {"this_property": ["r²SCAN single point with band energies (10 atoms, 294 k-points, bands at 56 k-points): 25 s on 4 vCPUs (AMD EPYC).", "r²SCAN single point with band energies, 6 runs (10 atoms, 294 k-points): from 13 s (bands at 135 k-points) to 29 s (bands at 840 k-points) on 16 vCPUs (AMD EPYC), summing to 2.0 min.", "BoltzTraP2, band interpolation and Boltzmann transport, 4 runs (10 atoms, 8 bands): from 5 s (56 irreducible k-points) to 9 s (840 irreducible k-points) on 4 vCPUs (AMD EPYC), summing to 26 s.", "Together these used 36 vCPU-minutes."]}}